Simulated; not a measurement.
{"series": "Single impacts of Ne at 25 eV on bare Si(100), with buckled dimers (p(2×2)), along the normal", "what_changes": "the aim", "about": "These values are gathered from the members' own records, and the series may have further members that aren't given here. A pair of members is compared in the methods that have both. The methods disagree on it if two put it in opposite orders, each by more than any stated margin, and it's otherwise too close to tell if one is within that margin. Signs are counted likewise. A percentage is null where the mean size is within the margin. Agreement between methods doesn't show that they're right.", "quantities": [{"quantity": "the share of its energy that the projectile takes away, in %", "methods_and_checks": ["Each value is from one trajectory of a neutral atom into a slab at rest, by Born–Oppenheimer dynamics in VASP in the functional that is named. It hasn't been checked against measurements. The periodic cells are small, which can change what leaves and the damage. Such cells were tested against much larger ones with Ar, on a learned potential. Where either cell lost an atom off its top, both lost as many in about 70%. The counts of broken bonds differed by 28% of their mean. Bonds are judged by distance."], "members": [{"member": "a point 0.1 Å from the highest Si atom", "note": "In r²SCAN: The Ne is reflected, and keeps 0.90 eV (3.6% of its energy). Nothing else leaves within 528 fs. Once relaxed, atoms of the slab that have moved by over 1 Å: 4 Si (the deepest began 5.5 Å beneath the host's top), of which 2 took a like atom's place. The furthest move is 4.56 Å. Bonds between its remaining atoms that are broken: 10 Si–Si. New ones: 15 Si–Si (2.31 to 2.76 Å). Its own record lists a doubt.", "r²SCAN": 3.6}, {"member": "point 1 of an evenly scattered sequence", "note": "In r²SCAN: The Ne is reflected, and keeps 2.82 eV (11.3% of its energy). Nothing else leaves within 562 fs. Once relaxed, the slab's remaining atoms are within 0.9 Å of their places, and no bond between them is broken or new.", "r²SCAN": 11.3}]}, {"quantity": "the projectile's greatest depth beneath the host's highest atom, in Å", "methods_and_checks": ["Each value is from one trajectory of a neutral atom into a slab at rest, by Born–Oppenheimer dynamics in VASP in the functional that is named. It hasn't been checked against measurements."], "members": [{"member": "a point 0.1 Å from the highest Si atom", "note": "Its own record lists a doubt.", "r²SCAN": -0.86}, {"member": "point 1 of an evenly scattered sequence", "r²SCAN": 1.58}]}, {"quantity": "the greatest kinetic energy of any of the slab's atoms, in eV", "methods_and_checks": ["Each value is from one trajectory of a neutral atom into a slab at rest, by Born–Oppenheimer dynamics in VASP in the functional that is named. It hasn't been checked against measurements."], "members": [{"member": "a point 0.1 Å from the highest Si atom", "note": "Its own record lists a doubt.", "r²SCAN": 20.45}, {"member": "point 1 of an evenly scattered sequence", "r²SCAN": 4.31}]}, {"quantity": "the potential energy at the step with the greatest force on the projectile, in eV", "methods_and_checks": ["Single points in VASP on structures from one r²SCAN trajectory for each member, counted from the slab at rest and the projectile far away. All the methods share those structures, and what an impact leaves is partly chance, so their agreement doesn't make a jump between members a trend. No such energy has been checked against a measurement."], "members": [{"member": "a point 0.1 Å from the highest Si atom", "note": "Its own record lists a doubt.", "r²SCAN": 13.98, "r²SCAN+rVV10": 13.9, "PBEsol": 13.79, "RPBE": 14.76}, {"member": "point 1 of an evenly scattered sequence", "r²SCAN": 8.48, "r²SCAN+rVV10": 8.39, "PBEsol": 8.2, "RPBE": 9.03}], "agreement": {"margin": 0.2, "all methods": {"on_each_member's_sign": {"agree": 2, "disagree": 0}, "on_each_pair's_order": {"agree": 1, "disagree": 0}}, "r²SCAN+rVV10 against r²SCAN": {"on_each_member's_sign": {"agree": 2, "disagree": 0}, "on_each_pair's_order": {"agree": 1, "disagree": 0}, "mean_difference": -0.085, "mean_absolute_difference_as_percent_of_the_mean_size": 0.8, "mean_absolute_difference_in_changes_between_members_as_percent_of_their_mean_size": 0.2}, "PBEsol against r²SCAN": {"on_each_member's_sign": {"agree": 2, "disagree": 0}, "on_each_pair's_order": {"agree": 1, "disagree": 0}, "mean_difference": -0.235, "mean_absolute_difference_as_percent_of_the_mean_size": 2.1, "mean_absolute_difference_in_changes_between_members_as_percent_of_their_mean_size": 1.6}, "RPBE against r²SCAN": {"on_each_member's_sign": {"agree": 2, "disagree": 0}, "on_each_pair's_order": {"agree": 1, "disagree": 0}, "mean_difference": 0.665, "mean_absolute_difference_as_percent_of_the_mean_size": 5.9, "mean_absolute_difference_in_changes_between_members_as_percent_of_their_mean_size": 4.2}}}, {"quantity": "the lasting energy of the relaxed slab and of all that left it, in eV", "methods_and_checks": ["Single points in VASP on structures from one r²SCAN trajectory for each member, counted from the slab at rest and the projectile far away. All the methods share those structures, and what an impact leaves is partly chance, so their agreement doesn't make a jump between members a trend. No such energy has been checked against a measurement. The periodic cells are small, which can change what leaves and the damage. Such cells were tested against much larger ones with Ar, on a learned potential. Where either cell lost an atom off its top, both lost as many in about 70%. The counts of broken bonds differed by 28% of their mean. Bonds are judged by distance."], "members": [{"member": "a point 0.1 Å from the highest Si atom", "note": "One k-point couples the damage to its periodic images, so each method's value includes +0.86 eV, by which a shifted 2×2 mesh changes r²SCAN's on the same structures. Its own record lists a doubt.", "r²SCAN": 5.75, "r²SCAN+rVV10": 5.62, "PBEsol": 4.45, "RPBE": 5.35}, {"member": "point 1 of an evenly scattered sequence", "note": "One k-point couples the damage to its periodic images, so each method's value includes +0.23 eV, by which a shifted 2×2 mesh changes r²SCAN's on the same structures.", "r²SCAN": 0.2, "r²SCAN+rVV10": 0.18, "PBEsol": 0.07, "RPBE": 0.35}], "agreement": {"margin": 0.3, "all methods": {"on_each_member's_sign": {"agree": 1, "disagree": 0, "too_close_to_tell": 1}, "on_each_pair's_order": {"agree": 1, "disagree": 0}}, "r²SCAN+rVV10 against r²SCAN": {"on_each_member's_sign": {"agree": 1, "disagree": 0, "too_close_to_tell": 1}, "on_each_pair's_order": {"agree": 1, "disagree": 0}, "mean_difference": -0.075, "mean_absolute_difference_as_percent_of_the_mean_size": 2.5, "mean_absolute_difference_in_changes_between_members_as_percent_of_their_mean_size": 2.0}, "PBEsol against r²SCAN": {"on_each_member's_sign": {"agree": 1, "disagree": 0, "too_close_to_tell": 1}, "on_each_pair's_order": {"agree": 1, "disagree": 0}, "mean_difference": -0.715, "mean_absolute_difference_as_percent_of_the_mean_size": 24.0, "mean_absolute_difference_in_changes_between_members_as_percent_of_their_mean_size": 21.1}, "RPBE against r²SCAN": {"on_each_member's_sign": {"agree": 1, "disagree": 0, "too_close_to_tell": 1}, "on_each_pair's_order": {"agree": 1, "disagree": 0}, "mean_difference": -0.125, "mean_absolute_difference_as_percent_of_the_mean_size": 9.2, "mean_absolute_difference_in_changes_between_members_as_percent_of_their_mean_size": 9.9}}}]}